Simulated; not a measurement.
{"material": "Fd-3m C(100) on P2₁/c Ba₂TiO₄(10-1)", "family": "junctions of semiconductors and insulators", "design": {"substrate": "Ba2TiO4", "film": "C", "fit": 1}, "method": "One abrupt interface between two stoichiometric slabs in vacuum, at 0 K, with the film strained to the substrate. Indices are on the axes of each space group's standard setting. Each crystal was relaxed beforehand in r²SCAN+rVV10 in VASP. The learned potential PET-MAD ranked its faces and endings, and with D3 chose the arrangement, and but for magnetic metals and some other magnets set the film's thinning and inner displacements and each slab's far face, which DFT holds as they are. r²SCAN+rVV10 in our DFT code (PAW, 480 eV, dipole correction) relaxed up to 6 Å on each side of the interface, and the same atoms of each slab alone, for up to three pairs of endings. The values are those of the pair with the highest work of separation less the cost of its two cuts, which is the potential's less what the bare slabs gain in DFT. A bare slab of diamond, Si, Ge or SiC is then run again, as a single point, from parallel and opposed spins on its atoms that lack a fourth neighbour. If that lowers it by over 0.02 J/m², the joined cell is run from the same start. The bare slab is also started with 2 µB on any atom that has only two neighbours, and relaxed from that. A cell that spin lowers by over 0.005 J/m², and leaves with a force of over 0.3 eV/Å, is relaxed again with it, and each cell's lowest state counts. That is done for the first pair of endings, and for any other that trails it by less than the first's bare slabs gain plus 0.15 J/m², and their ranking then counts each joined cell's gain too. Band edges are those of the unstrained bulk crystals in HSE06, plus any spin–orbit shift, lined up by the atoms' potentials in each slab's middle, and followed to the interface along any field there. The spin–orbit shifts of Ba₂TiO₄ are from r²SCAN in VASP.", "check_against_measurements": {"summary": "The valence offsets were compared with published measurements on 103 pairs, whatever face was measured, and the conduction offsets on 40, many of them derived from measured gaps. They were 0.91 and 0.93 eV off (root mean square). Half of the valence offsets were within 0.38 eV, but 19 missed by over 1 eV, and the worst by 3.9 eV. Sorted afterwards, those with a face that is said to be made neutral by a partly filled plane, or with a warning of a field, did no better than predicting no change, and those with a gap of over 6 eV were about 1.2 eV off. The work and the dipole are unchecked. About a fifth of the library was added after this comparison: most of its magnets, ordered alloys and semimetals, every crystal of over 24 atoms, and those with Pr, Nd or a noble gas.", "properties": {"valence offset": {"bar": "missed, with a mean error in a change of 0.92 eV, against a bar of 0.35 and 1.76 for predicting no change", "least_change_taken_as_resolved": "0.95 eV"}, "conduction offset": {"bar": "missed, with a mean error in a change of 0.70 eV, against a bar of 0.35 and 1.42 for predicting no change", "least_change_taken_as_resolved": "0.95 eV"}}}, "known_limit": "Our DFT code often warns that a k-mesh, which is shifted off Γ, lacks the crystal's symmetry. For 107 bulk crystals with that warning, the HSE06 gaps were within 0.1 eV of VASP's. Its effect on the slabs is untested.", "warnings": ["Only those faces of Ba₂TiO₄ that have small cells were tried, so it may have one of lower energy.", "Nothing tests how far the two crystals would react in time, or whether this interface could be grown. Other faces, endings or oxygen contents can give very different values."], "caution": "Some of these results are doubtful; see the notes after them.", "substrate": {"formula": "Ba2TiO4", "space_group": "P2_1/c", "lattice_lengths_A": [6.095, 7.654, 11.82], "face": "(10-1)", "cells_in_the_ending": 1, "outer_planes_before_relaxing": "O₂, O₂ at 1.2 Å, Ba₄Ti₂ at 1.5 Å, O₂ at 1.8 Å (the cut goes through a plane of O₄, and leaves it partly filled, with O₂)", "on_the_relaxed_bare_face": "each element's outermost atom lies at a depth of 0.0 Å for O, 0.5 Å for Ba and 1.1 Å for Ti", "hse06_gap_eV": 5.76, "r2scan_rvv10_gap_without_spin_orbit_coupling_eV": 4.77, "spin_orbit_coupling_included": true, "bare_ionisation_energy_eV": 6.07, "bare_electron_affinity_eV": 0.31}, "film": {"formula": "C", "space_group": "Fd-3m", "lattice_lengths_A": [3.559, 3.559, 3.559], "face": "(100)", "cells_in_the_ending": 1, "outer_planes_before_relaxing": "C, C at 0.9 Å, C at 1.8 Å, C at 2.7 Å", "note": "The lattice lengths are the unstrained crystal's, and the bare levels the strained film's.", "hse06_gap_eV": 5.3, "r2scan_rvv10_gap_without_spin_orbit_coupling_eV": 4.34, "spin_orbit_coupling_included": false, "bare_ionisation_energy_eV": null, "bare_electron_affinity_eV": null}, "fit": "12 cells of C(100) on 1 of Ba₂TiO₄(10-1), with [011] along [010], in 80.3 Å² and 300 atoms; the film is strained by +4.3% and +1.4% in the plane and −0.6% along its normal", "values": {"valence_offset_eV": null, "conduction_offset_eV": null, "work_of_separation_J_per_m2": null, "shortest_distance_across_A": 1.23, "interface_dipole_eV": null, "alignment": null}, "standard_errors": {}, "definitions": {"valence_offset_eV": "The film's valence edge less the substrate's.", "conduction_offset_eV": "The film's conduction edge less the substrate's.", "work_of_separation_J_per_m2": "The energy to part the interface into two relaxed slabs, with the film still strained.", "shortest_distance_across_A": "The shortest distance between an atom of the substrate and one of the film.", "interface_dipole_eV": "How far joining raises the film's levels against the substrate's, from where a common vacuum level puts them."}, "search": ["Ba₂TiO₄ ends, before relaxing and in one cell of its face, in O₂, O₂ at 1.2 Å, Ba₄Ti₂ at 1.5 Å, O₂ at 1.8 Å (the cut goes through a plane of O₄, and leaves it partly filled, with O₂)", "C ends, before relaxing and in one cell of its face, in C, C at 0.9 Å, C at 1.8 Å, C at 2.7 Å", "the far face of C, away from the interface, is capped with hydrogen, which the count of atoms includes"], "other_endings": [], "bonding": "shortest distance across 1.23 Å (C–O, the film's atom first); contacts within 1.17 times their covalent radii and 0.7 Å of both atoms' shortest: C–O 2.5 per nm² at 1.23–1.24 Å, C–Ti 1.2 per nm² at 2.31 Å, C–Ba 12.4 per nm² at 2.83–3.39 Å", "structure": {"cell_A": [[7.654, 0.0, 0.0], [0.0, 10.497, 0.0], [0.0, 0.0, 48.0]], "symbols": "O O O O Ba Ba Ti Ti Ba Ba O O O O O O O O Ba Ba Ti Ti Ba Ba O O O O O O O O Ba Ba Ti Ti Ba Ba O O O O O O O O Ba Ba Ti Ti Ba Ba O O O O O O O O Ba Ba Ti Ti Ba Ba O O O O O O O O Ba Ba Ti Ti Ba Ba O O O O C C C C C C C C C C C C C C C C H H C C C C C C C C C C C C C C C C H H C C C C C C C C C C C C C C C C H H C C C C C C C C C C C C C C C C H H C C C C C C C C C C C C C C C C H H C C C C C C C C C C C C C C C C H H C C C C C C C C C C C C C C C C H H C C C C C C C C C C C C C C C C H H C C C C C C C C C C C C C C C C H H C C C C C C C C C C C C C C C C H H C C C C C C C C C C C C C C C C H H C C C C C C C C C C C C C C C C H H", "substrate_atoms": 84, "positions_from_the_learned_potential_A": [[0.94, 0.41, 7.39], [4.83, 2.4, 7.5], [5.27, 5.27, 8.51], [3.7, 9.78, 8.11], [3.8, 7.31, 8.8], [6.05, 0.28, 8.33], [5.72, 3.52, 8.59], [1.97, 10.09, 8.6], [2.19, 2.6, 7.87], [0.02, 6.22, 9.04], [7.55, 3.46, 8.55], [1.31, 8.5, 9.17], [1.93, 0.83, 9.97], [5.3, 2.92, 10.26], [2.4, 5.77, 10.23], [5.89, 7.61, 10.29], [6.22, 10.44, 11.14], [7.56, 5.06, 11.45], [0.02, 2.29, 11.43], [4.98, 5.15, 11.6], [5.53, 8.81, 11.61], [1.67, 5.25, 11.8], [1.2, 8.9, 11.8], [3.81, 1.31, 11.81], [3.76, 8.92, 11.81], [2.44, 3.67, 12.24], [2.03, 6.48, 13.1], [6.31, 8.31, 13.19], [1.34, 0.73, 13.23], [5.62, 2.57, 13.33], [5.21, 5.36, 14.27], [3.91, 0.06, 14.52], [3.83, 7.77, 14.59], [6.45, 0.15, 14.63], [5.97, 3.74, 14.67], [2.14, 0.24, 14.79], [2.62, 3.82, 14.83], [0.0, 6.7, 14.88], [0.08, 3.91, 14.94], [1.38, 9.12, 15.2], [1.79, 1.41, 16.14], [5.17, 3.25, 16.24], [2.49, 6.16, 16.27], [5.86, 8.0, 16.37], [6.27, 0.29, 17.31], [7.57, 5.49, 17.57], [7.65, 2.7, 17.63], [5.03, 5.58, 17.67], [5.51, 9.17, 17.71], [1.69, 5.67, 17.84], [1.21, 9.25, 17.88], [3.82, 1.64, 17.92], [3.74, 9.34, 17.98], [2.44, 4.05, 18.24], [2.03, 6.84, 19.18], [6.31, 8.68, 19.28], [1.34, 1.09, 19.31], [5.62, 2.93, 19.41], [5.24, 5.69, 20.36], [3.92, 0.64, 20.47], [3.84, 8.06, 20.69], [6.49, 0.59, 20.51], [5.98, 4.08, 20.76], [2.17, 0.51, 20.82], [2.63, 4.16, 20.99], [0.02, 7.0, 20.93], [0.08, 4.25, 20.99], [1.44, 9.32, 20.99], [1.58, 1.43, 22.29], [5.24, 3.58, 22.36], [2.73, 6.5, 22.7], [5.98, 8.14, 22.72], [6.32, 0.43, 23.09], [0.13, 5.85, 23.74], [7.53, 2.88, 23.69], [5.21, 5.93, 23.88], [5.26, 9.56, 23.52], [1.86, 5.68, 24.12], [1.11, 9.42, 23.6], [3.76, 1.99, 23.89], [3.63, 9.8, 22.93], [2.21, 3.99, 23.65], [2.37, 7.7, 25.22], [4.92, 10.37, 25.3], [4.1, 10.41, 39.6], [3.94, 1.23, 38.77], [5.22, 1.23, 37.87], [5.22, 10.41, 37.0], [3.95, 10.41, 36.12], [3.95, 1.23, 35.23], [5.22, 1.23, 34.35], [5.22, 10.41, 33.47], [3.95, 10.41, 32.58], [3.95, 1.23, 31.7], [5.22, 1.23, 30.82], [5.22, 10.42, 29.92], [3.94, 10.42, 28.99], [3.9, 1.24, 28.08], [5.26, 1.28, 27.2], [5.22, 10.44, 26.5], [3.7, 10.41, 40.61], [5.11, 10.41, 39.84], [4.1, 7.79, 39.6], [3.94, 9.1, 38.77], [5.22, 9.1, 37.87], [5.22, 7.79, 37.0], [3.95, 7.79, 36.12], [3.95, 9.1, 35.23], [5.22, 9.1, 34.35], [5.22, 7.79, 33.47], [3.95, 7.79, 32.58], [3.95, 9.1, 31.7], [5.22, 9.1, 30.82], [5.22, 7.8, 29.93], [3.96, 7.79, 29.01], [3.94, 9.1, 28.1], [5.33, 9.13, 27.27], [5.81, 7.81, 26.55], [3.7, 7.79, 40.61], [5.11, 7.79, 39.84], [4.1, 5.17, 39.6], [3.94, 6.48, 38.77], [5.22, 6.48, 37.87], [5.22, 5.17, 37.0], [3.95, 5.17, 36.12], [3.95, 6.48, 35.23], [5.22, 6.48, 34.35], [5.22, 5.17, 33.47], [3.95, 5.16, 32.58], [3.95, 6.48, 31.7], [5.22, 6.48, 30.82], [5.22, 5.15, 29.93], [3.96, 5.16, 28.98], [3.99, 6.47, 28.09], [5.34, 6.47, 27.27], [5.82, 5.13, 26.57], [3.7, 5.17, 40.61], [5.11, 5.16, 39.84], [4.1, 2.54, 39.6], [3.94, 3.85, 38.77], [5.22, 3.85, 37.87], [5.22, 2.54, 37.0], [3.95, 2.54, 36.12], [3.95, 3.85, 35.23], [5.22, 3.85, 34.35], [5.22, 2.54, 33.47], [3.95, 2.54, 32.58], [3.95, 3.85, 31.7], [5.22, 3.85, 30.82], [5.21, 2.53, 29.91], [3.93, 2.55, 28.99], [3.95, 3.84, 28.05], [5.32, 3.78, 27.19], [5.31, 2.54, 26.33], [3.7, 2.54, 40.61], [5.11, 2.54, 39.84], [6.65, 10.41, 39.6], [6.49, 1.23, 38.77], [0.12, 1.23, 37.87], [0.12, 10.41, 37.0], [6.5, 10.41, 36.12], [6.5, 1.23, 35.23], [0.12, 1.23, 34.35], [0.12, 10.41, 33.47], [6.5, 10.41, 32.58], [6.5, 1.23, 31.7], [0.12, 1.23, 30.82], [0.13, 10.41, 29.96], [6.51, 10.44, 29.07], [6.54, 1.24, 28.14], [0.23, 1.24, 27.31], [0.64, 10.41, 26.58], [6.25, 10.41, 40.61], [0.0, 10.41, 39.84], [6.65, 7.79, 39.6], [6.49, 9.1, 38.77], [0.12, 9.1, 37.87], [0.12, 7.79, 37.0], [6.5, 7.79, 36.12], [6.5, 9.1, 35.23], [0.12, 9.1, 34.35], [0.12, 7.79, 33.47], [6.5, 7.79, 32.58], [6.5, 9.1, 31.7], [0.12, 9.1, 30.82], [0.13, 7.79, 29.97], [6.51, 7.8, 29.1], [6.53, 9.19, 28.23], [0.12, 9.1, 27.29], [7.23, 7.79, 26.61], [6.25, 7.79, 40.61], [0.0, 7.79, 39.84], [6.65, 5.17, 39.6], [6.49, 6.48, 38.77], [0.12, 6.48, 37.87], [0.12, 5.17, 37.0], [6.5, 5.17, 36.12], [6.5, 6.48, 35.23], [0.12, 6.48, 34.35], [0.12, 5.17, 33.47], [6.5, 5.16, 32.58], [6.5, 6.48, 31.7], [0.12, 6.48, 30.82], [0.12, 5.17, 29.95], [6.49, 5.14, 29.1], [6.51, 6.48, 28.3], [0.02, 6.47, 27.29], [7.23, 5.14, 26.63], [6.25, 5.17, 40.61], [0.0, 5.16, 39.84], [6.65, 2.54, 39.6], [6.49, 3.85, 38.77], [0.12, 3.85, 37.87], [0.12, 2.54, 37.0], [6.5, 2.54, 36.12], [6.5, 3.85, 35.23], [0.12, 3.85, 34.35], [0.12, 2.54, 33.47], [6.5, 2.54, 32.58], [6.5, 3.85, 31.7], [0.12, 3.85, 30.82], [0.12, 2.54, 29.96], [6.52, 2.51, 29.06], [6.53, 3.75, 28.22], [0.12, 3.85, 27.31], [0.65, 2.56, 26.6], [6.25, 2.54, 40.61], [0.0, 2.54, 39.84], [1.54, 10.41, 39.6], [1.39, 1.23, 38.77], [2.67, 1.23, 37.87], [2.67, 10.41, 37.0], [1.4, 10.41, 36.12], [1.4, 1.23, 35.23], [2.67, 1.23, 34.35], [2.67, 10.41, 33.47], [1.4, 10.41, 32.58], [1.4, 1.23, 31.7], [2.67, 1.23, 30.82], [2.67, 10.41, 29.92], [1.4, 10.4, 29.09], [1.4, 1.24, 28.3], [2.54, 1.24, 27.26], [2.06, 10.41, 26.55], [1.15, 10.41, 40.61], [2.56, 10.41, 39.84], [1.54, 7.79, 39.6], [1.39, 9.1, 38.77], [2.67, 9.1, 37.87], [2.67, 7.79, 37.0], [1.4, 7.79, 36.12], [1.4, 9.1, 35.23], [2.67, 9.1, 34.35], [2.67, 7.79, 33.47], [1.4, 7.79, 32.58], [1.4, 9.1, 31.7], [2.67, 9.1, 30.82], [2.68, 7.77, 29.91], [1.39, 7.76, 29.06], [1.37, 9.0, 28.21], [2.59, 9.08, 27.23], [2.58, 7.75, 26.44], [1.15, 7.79, 40.61], [2.56, 7.79, 39.84], [1.54, 5.17, 39.6], [1.39, 6.48, 38.77], [2.67, 6.48, 37.87], [2.67, 5.17, 37.0], [1.4, 5.17, 36.12], [1.4, 6.48, 35.23], [2.67, 6.48, 34.35], [2.67, 5.17, 33.47], [1.4, 5.16, 32.58], [1.4, 6.48, 31.7], [2.67, 6.48, 30.82], [2.67, 5.18, 29.9], [1.39, 5.2, 29.06], [1.35, 6.48, 28.14], [2.68, 6.44, 27.2], [2.57, 5.21, 26.29], [1.15, 5.17, 40.61], [2.56, 5.16, 39.84], [1.54, 2.54, 39.6], [1.39, 3.85, 38.77], [2.67, 3.85, 37.87], [2.67, 2.54, 37.0], [1.4, 2.54, 36.12], [1.4, 3.85, 35.23], [2.67, 3.85, 34.35], [2.67, 2.54, 33.47], [1.4, 2.54, 32.58], [1.4, 3.85, 31.7], [2.67, 3.85, 30.82], [2.67, 2.55, 29.93], [1.4, 2.56, 29.09], [1.38, 3.96, 28.2], [2.6, 3.93, 27.15], [2.07, 2.57, 26.55], [1.15, 2.54, 40.61], [2.56, 2.54, 39.84]], "relaxed_positions_A": [[0.94, 0.41, 7.39], [4.83, 2.4, 7.5], [5.27, 5.27, 8.51], [3.7, 9.78, 8.11], [3.8, 7.31, 8.8], [6.05, 0.28, 8.33], [5.72, 3.52, 8.59], [1.97, 10.09, 8.6], [2.19, 2.6, 7.87], [0.02, 6.22, 9.04], [7.55, 3.46, 8.55], [1.31, 8.5, 9.17], [1.93, 0.83, 9.97], [5.3, 2.92, 10.26], [2.4, 5.77, 10.23], [5.89, 7.61, 10.29], [6.22, 10.44, 11.14], [7.56, 5.06, 11.45], [0.02, 2.29, 11.43], [4.98, 5.15, 11.6], [5.53, 8.81, 11.61], [1.67, 5.25, 11.8], [1.2, 8.9, 11.8], [3.81, 1.31, 11.81], [3.76, 8.92, 11.81], [2.44, 3.67, 12.24], [2.03, 6.48, 13.1], [6.31, 8.31, 13.19], [1.34, 0.73, 13.23], [5.62, 2.57, 13.33], [5.21, 5.36, 14.27], [3.91, 0.06, 14.52], [3.83, 7.77, 14.59], [6.45, 0.15, 14.63], [5.97, 3.74, 14.67], [2.14, 0.24, 14.79], [2.62, 3.82, 14.83], [0.0, 6.7, 14.88], [0.08, 3.91, 14.94], [1.38, 9.12, 15.2], [1.79, 1.41, 16.14], [5.17, 3.25, 16.24], [2.49, 6.16, 16.27], [5.86, 8.0, 16.37], [6.27, 0.29, 17.31], [7.57, 5.49, 17.57], [7.65, 2.7, 17.63], [5.03, 5.58, 17.67], [5.51, 9.17, 17.71], [1.69, 5.67, 17.84], [1.21, 9.25, 17.88], [3.82, 1.64, 17.92], [3.74, 9.34, 17.98], [2.44, 4.05, 18.24], [2.03, 6.84, 19.18], [6.31, 8.68, 19.28], [1.34, 1.09, 19.31], [5.62, 2.93, 19.41], [5.24, 5.69, 20.35], [3.88, 0.68, 20.52], [3.86, 8.07, 20.72], [6.45, 0.55, 20.58], [5.96, 4.08, 20.77], [2.13, 0.5, 20.83], [2.61, 4.16, 21.0], [0.0, 7.01, 20.86], [0.06, 4.28, 21.07], [1.43, 9.29, 20.95], [1.48, 1.39, 22.29], [5.22, 3.55, 22.37], [3.04, 6.36, 22.67], [5.91, 8.17, 22.6], [6.27, 0.36, 23.16], [0.38, 6.41, 23.65], [7.44, 2.74, 23.73], [5.45, 5.96, 23.8], [5.2, 9.47, 23.63], [2.0, 5.76, 24.04], [0.99, 9.29, 23.62], [3.66, 1.98, 23.8], [3.6, 9.76, 22.99], [2.01, 4.03, 23.61], [2.63, 7.9, 25.1], [4.83, 10.59, 25.29], [4.27, 10.63, 39.49], [4.11, 1.45, 38.66], [5.39, 1.45, 37.76], [5.39, 10.63, 36.89], [4.12, 10.63, 36.01], [4.12, 1.45, 35.13], [5.39, 1.45, 34.24], [5.39, 10.63, 33.36], [4.12, 10.63, 32.47], [4.12, 1.45, 31.59], [5.39, 1.45, 30.71], [5.39, 10.65, 29.81], [4.11, 10.63, 28.89], [4.08, 1.44, 27.98], [5.43, 1.49, 27.11], [5.33, 10.64, 26.41], [3.87, 10.63, 40.5], [5.28, 10.63, 39.73], [4.27, 8.01, 39.49], [4.11, 9.32, 38.66], [5.39, 9.32, 37.76], [5.39, 8.01, 36.89], [4.12, 8.01, 36.01], [4.12, 9.32, 35.13], [5.39, 9.32, 34.24], [5.39, 8.01, 33.36], [4.12, 8.01, 32.47], [4.12, 9.32, 31.59], [5.39, 9.32, 30.71], [5.39, 8.02, 29.82], [4.12, 8.0, 28.89], [4.11, 9.31, 27.99], [5.49, 9.33, 27.15], [5.91, 8.06, 26.3], [3.87, 8.01, 40.5], [5.28, 8.01, 39.73], [4.27, 5.39, 39.49], [4.11, 6.7, 38.66], [5.39, 6.7, 37.76], [5.39, 5.39, 36.89], [4.12, 5.39, 36.01], [4.12, 6.7, 35.13], [5.39, 6.7, 34.24], [5.39, 5.39, 33.36], [4.12, 5.39, 32.47], [4.12, 6.7, 31.59], [5.39, 6.7, 30.71], [5.39, 5.37, 29.82], [4.13, 5.38, 28.89], [4.15, 6.69, 27.98], [5.51, 6.72, 27.13], [5.99, 5.36, 26.51], [3.87, 5.39, 40.5], [5.28, 5.38, 39.73], [4.27, 2.76, 39.49], [4.11, 4.07, 38.66], [5.39, 4.07, 37.76], [5.39, 2.76, 36.89], [4.12, 2.76, 36.01], [4.12, 4.07, 35.13], [5.39, 4.07, 34.24], [5.39, 2.76, 33.36], [4.12, 2.76, 32.47], [4.12, 4.07, 31.59], [5.39, 4.07, 30.71], [5.39, 2.75, 29.8], [4.1, 2.76, 28.88], [4.12, 4.08, 27.96], [5.46, 4.0, 27.1], [5.44, 2.75, 26.2], [3.87, 2.76, 40.5], [5.28, 2.76, 39.73], [6.82, 10.63, 39.49], [6.66, 1.45, 38.66], [0.29, 1.45, 37.76], [0.29, 10.63, 36.89], [6.67, 10.63, 36.01], [6.67, 1.45, 35.13], [0.29, 1.45, 34.24], [0.29, 10.63, 33.36], [6.67, 10.63, 32.47], [6.67, 1.45, 31.59], [0.29, 1.45, 30.71], [0.29, 10.63, 29.84], [6.68, 10.66, 28.94], [6.7, 1.45, 28.02], [0.38, 1.43, 27.18], [0.75, 10.62, 26.4], [6.42, 10.63, 40.5], [0.18, 10.63, 39.73], [6.82, 8.01, 39.49], [6.66, 9.32, 38.66], [0.29, 9.32, 37.76], [0.29, 8.01, 36.89], [6.67, 8.01, 36.01], [6.67, 9.32, 35.13], [0.29, 9.32, 34.24], [0.29, 8.01, 33.36], [6.67, 8.01, 32.47], [6.67, 9.32, 31.59], [0.29, 9.32, 30.71], [0.29, 8.01, 29.84], [6.67, 8.04, 28.97], [6.69, 9.39, 28.1], [0.29, 9.32, 27.17], [7.44, 8.03, 26.44], [6.42, 8.01, 40.5], [0.18, 8.01, 39.73], [6.82, 5.39, 39.49], [6.66, 6.7, 38.66], [0.29, 6.7, 37.76], [0.29, 5.39, 36.89], [6.67, 5.39, 36.01], [6.67, 6.7, 35.13], [0.29, 6.7, 34.24], [0.29, 5.39, 33.36], [6.67, 5.39, 32.47], [6.67, 6.7, 31.59], [0.29, 6.7, 30.71], [0.29, 5.39, 29.83], [6.67, 5.37, 28.97], [6.66, 6.72, 28.16], [0.2, 6.72, 27.16], [7.39, 5.38, 26.52], [6.42, 5.39, 40.5], [0.18, 5.38, 39.73], [6.82, 2.76, 39.49], [6.66, 4.07, 38.66], [0.29, 4.07, 37.76], [0.29, 2.76, 36.89], [6.67, 2.76, 36.01], [6.67, 4.07, 35.13], [0.29, 4.07, 34.24], [0.29, 2.76, 33.36], [6.67, 2.76, 32.47], [6.67, 4.07, 31.59], [0.29, 4.07, 30.71], [0.29, 2.76, 29.84], [6.68, 2.72, 28.95], [6.68, 3.97, 28.1], [0.29, 4.07, 27.18], [0.83, 2.77, 26.51], [6.42, 2.76, 40.5], [0.18, 2.76, 39.73], [1.71, 10.63, 39.49], [1.56, 1.45, 38.66], [2.84, 1.45, 37.76], [2.84, 10.63, 36.89], [1.57, 10.63, 36.01], [1.57, 1.45, 35.13], [2.84, 1.45, 34.24], [2.84, 10.63, 33.36], [1.57, 10.63, 32.47], [1.57, 1.45, 31.59], [2.84, 1.45, 30.71], [2.84, 10.62, 29.82], [1.57, 10.61, 28.97], [1.56, 1.43, 28.17], [2.72, 1.44, 27.14], [2.25, 10.61, 26.39], [1.32, 10.63, 40.5], [2.73, 10.63, 39.73], [1.71, 8.01, 39.49], [1.56, 9.32, 38.66], [2.84, 9.32, 37.76], [2.84, 8.01, 36.89], [1.57, 8.01, 36.01], [1.57, 9.32, 35.13], [2.84, 9.32, 34.24], [2.84, 8.01, 33.36], [1.57, 8.01, 32.47], [1.57, 9.32, 31.59], [2.84, 9.32, 30.71], [2.84, 7.99, 29.81], [1.56, 7.98, 28.93], [1.54, 9.24, 28.08], [2.76, 9.3, 27.11], [2.78, 7.97, 26.32], [1.32, 8.01, 40.5], [2.73, 8.01, 39.73], [1.71, 5.39, 39.49], [1.56, 6.7, 38.66], [2.84, 6.7, 37.76], [2.84, 5.39, 36.89], [1.57, 5.39, 36.01], [1.57, 6.7, 35.13], [2.84, 6.7, 34.24], [2.84, 5.39, 33.36], [1.57, 5.39, 32.47], [1.57, 6.7, 31.59], [2.84, 6.7, 30.71], [2.84, 5.4, 29.8], [1.56, 5.42, 28.94], [1.53, 6.7, 28.02], [2.84, 6.66, 27.1], [2.76, 5.42, 26.2], [1.32, 5.39, 40.5], [2.73, 5.38, 39.73], [1.71, 2.76, 39.49], [1.56, 4.07, 38.66], [2.84, 4.07, 37.76], [2.84, 2.76, 36.89], [1.57, 2.76, 36.01], [1.57, 4.07, 35.13], [2.84, 4.07, 34.24], [2.84, 2.76, 33.36], [1.57, 2.76, 32.47], [1.57, 4.07, 31.59], [2.84, 4.07, 30.71], [2.84, 2.77, 29.82], [1.56, 2.78, 28.97], [1.55, 4.17, 28.09], [2.77, 4.14, 27.08], [2.23, 2.78, 26.49], [1.32, 2.76, 40.5], [2.73, 2.76, 39.73]], "largest_force_eV_per_A": 0.249}, "spins_of_the_dangling_bonds": ["from a start with 2 µB on any atom with only two neighbours, and in our DFT code's spheres, the 12 atoms with dangling bonds on C's joining face keep 0.05 to 0.72 µB, of both signs, when it's bare, and 0.00 to 0.32 µB, of both signs, in the joined cell, which started with opposed spins", "spin on the dangling bonds of its joining face lowers C's bare slab by 0.53 J/m², once it's relaxed again", "starting the dangling bonds with spin lowers the joined cell by 0.18 J/m², once it's relaxed again"], "notes_on_the_results": {"warnings": ["Ba₂TiO₄'s bare levels, and so the dipole, are those of its partly filled plane, and may be far from a real surface's. So may the line-up, where the crystals hardly bond.", "Alone, the slab of C has states deep in its gap, as a face that isn't fully reconstructed does. Its bare levels, the dipole and the work may therefore be far from a real surface's, and so may the line-up where the crystals hardly bond.", "The joined cell has rearranged, moving an atom of O in Ba₂TiO₄ by 2.1 Å, and another search could end elsewhere.", "The crystals have begun to react or mix, and the values include that. These atoms have lost at least half of their shortest bonds to their own crystal, and are bonded to the other: 1 O of Ba₂TiO₄ (from Ti to C).", "Alone, the slab of Ba₂TiO₄ has rearranged, moving an atom of Ba by 1.3 Å. Its bare levels are that slab's, and the work is measured against it.", "The dangling bonds' spins were started only in the collinear ways that the method names, on structures that were found without them. r²SCAN often favours magnetism too much, and the real face may have none.", "The bare face of C has 4 atoms with only two neighbours. Such an atom's two spins can lie parallel or paired at nearly the same energy, with quite different levels."], "why_null": "Values of bare_ionisation_energy_eV, bare_electron_affinity_eV, work_of_separation_J_per_m2, interface_dipole_eV, valence_offset_eV, conduction_offset_eV and alignment that aren't known to be sound are left out."}, "run_times": ["structure search with the learned potential PET-MAD and D3 (300 atoms): 1,018 s on 16 vCPUs (Intel Xeon).", "r²SCAN+rVV10 potentials and edges of a bulk crystal in our DFT code, 2 runs (2 to 28 atoms): 7 to 15 s each on 16 vCPUs (AMD EPYC).", "HSE06 band edges of a bulk crystal in our DFT code (28 atoms): 9 s on 60 vCPUs (AMD EPYC).", "HSE06 band edges of a bulk crystal in our DFT code (2 atoms): 4 s on 16 vCPUs (AMD EPYC).", "r²SCAN+rVV10 relaxation of a slab in our DFT code, 4 runs (84 to 300 atoms): 49 to 2,264 s each on 16 vCPUs (AMD EPYC, Intel Xeon).", "r²SCAN+rVV10 single point of a slab in our DFT code, 3 runs (84 to 300 atoms): 48 to 259 s each on 16 vCPUs (AMD EPYC, Intel Xeon).", "r²SCAN+rVV10 single point of a slab, from further starts of its spins, in our DFT code, 5 runs (216 atoms): 232 to 1,576 s each on 16 vCPUs (AMD EPYC, Intel Xeon).", "r²SCAN+rVV10 relaxation of a slab, from further starts of its spins, in our DFT code (216 atoms): 3,307 s on 16 vCPUs (Intel Xeon).", "r²SCAN+rVV10 relaxation of a slab, from further starts of its spins, in our DFT code, 5 runs (216 to 300 atoms): 817 to 3,269 s each on 16 vCPUs (AMD EPYC, Intel Xeon).", "r²SCAN+rVV10 single point of a slab, from further starts of its spins, in our DFT code, 2 runs (300 atoms): 290 to 471 s each on 60 vCPUs (AMD EPYC, Intel Xeon).", "HSE06 band edges of Ba₂TiO₄, at listed points and over the zone, in our DFT code (28 atoms): 31 s on 16 vCPUs (AMD EPYC).", "HSE06 band edges of C, at listed points and over the zone, in our DFT code (2 atoms): 6 s on 16 vCPUs (AMD EPYC)."]}